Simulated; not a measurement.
{"material": "MgPd5P", "structure_type": "space group P4/mmm", "space_group": "P4/mmm (123)", "method": "Plane-wave PAW DFT, on a perfect, fully ordered crystal. r²SCAN, PBEsol and RPBE each relaxed it at 0 K within its space group, and searched its primitive cell for a lower electronic or magnetic state. Each keeps its own lattice. The main method is r²SCAN, whose lattice and moments any further method takes, with no such search. Spin–orbit coupling is left out unless it's named. The values are thermal means at 295 K over the interpolated bands' Fermi surface, of both spins. ρλ is the resistivity times the mean free path if every state has the same path, and at equal specularity and reflection a lower one usually means that walls and grain boundaries cost less. Its mean is that of the mean conductivity. The ballistic conductance is per area of the named plane. Sheets are counted in the double-zone scheme where the space group sticks bands together. These values have no lab check of their own.", "conventional_cell_by_method": {"r²SCAN": {"a_A": 3.9072, "c_A": 6.9078}, "PBEsol": {"a_A": 3.8842, "c_A": 6.8564}, "RPBE": {"a_A": 3.9736, "c_A": 7.0288}}, "primitive_cell_in_r²SCAN": {"vectors_A": [[3.9072, 0.0, 0.0], [0.0, 3.9072, 0.0], [0.0, 0.0, 6.9078]], "fractional_sites": [["Mg", 0.0, 0.0, 0.0], ["Pd", 0.5, 0.5, 0.0], ["Pd", 0.0, 0.5, 0.2963], ["Pd", 0.5, 0.0, 0.2963], ["Pd", 0.0, 0.5, 0.7037], ["Pd", 0.5, 0.0, 0.7037], ["P", 0.5, 0.5, 0.5]]}, "by_method": {"r²SCAN": {"rho_lambda_1e-16_ohm_m2": {"along a": 21.7, "along c": 13.9, "mean": 18.3}, "ballistic_conductance_1e15_S_m2": {"(001)": 0.453, "(100)": 0.337, "(110)": 0.361, "(101)": 0.405, "(111)": 0.402, "mean over all planes": 0.41}, "area_of_both_spins_per_A2": 16.7, "mean_speed_1e5_m_s": 6.6, "states_per_eV_and_atom": 0.255}, "PBEsol": {"rho_lambda_1e-16_ohm_m2": {"along a": 21.2, "along c": 13.8, "mean": 18.0}, "ballistic_conductance_1e15_S_m2": {"(001)": 0.455, "(100)": 0.341, "(110)": 0.368, "(101)": 0.413, "(111)": 0.409, "mean over all planes": 0.417}, "area_of_both_spins_per_A2": 17.0, "mean_speed_1e5_m_s": 6.05, "states_per_eV_and_atom": 0.298}, "RPBE": {"rho_lambda_1e-16_ohm_m2": {"along a": 22.1, "along c": 14.5, "mean": 18.8}, "ballistic_conductance_1e15_S_m2": {"(001)": 0.436, "(100)": 0.328, "(110)": 0.353, "(101)": 0.394, "(111)": 0.392, "mean over all planes": 0.398}, "area_of_both_spins_per_A2": 16.2, "mean_speed_1e5_m_s": 6.02, "states_per_eV_and_atom": 0.286}, "r²SCAN with spin–orbit coupling": {"rho_lambda_1e-16_ohm_m2": {"along a": 22.0, "along c": 14.0, "mean": 18.5}, "ballistic_conductance_1e15_S_m2": {"(001)": 0.449, "(100)": 0.334, "(110)": 0.357, "(101)": 0.402, "(111)": 0.398, "mean over all planes": 0.406}, "area_of_both_spins_per_A2": 16.6, "mean_speed_1e5_m_s": 6.51, "states_per_eV_and_atom": 0.255}, "LAK": {"rho_lambda_1e-16_ohm_m2": {"along a": 21.0, "along c": 13.9, "mean": 18.0}, "ballistic_conductance_1e15_S_m2": {"(001)": 0.454, "(100)": 0.347, "(110)": 0.371, "(101)": 0.413, "(111)": 0.41, "mean over all planes": 0.417}, "area_of_both_spins_per_A2": 17.0, "mean_speed_1e5_m_s": 6.77, "states_per_eV_and_atom": 0.249}, "TASK": {"rho_lambda_1e-16_ohm_m2": {"along a": 21.4, "along c": 13.8, "mean": 18.1}, "ballistic_conductance_1e15_S_m2": {"(001)": 0.454, "(100)": 0.343, "(110)": 0.365, "(101)": 0.411, "(111)": 0.406, "mean over all planes": 0.415}, "area_of_both_spins_per_A2": 16.9, "mean_speed_1e5_m_s": 7.19, "states_per_eV_and_atom": 0.236}, "HSE06": {"rho_lambda_1e-16_ohm_m2": {"along a": 22.1, "along c": 14.8, "mean": 18.9}, "ballistic_conductance_1e15_S_m2": {"(001)": 0.427, "(100)": 0.332, "(110)": 0.351, "(101)": 0.392, "(111)": 0.39, "mean over all planes": 0.396}, "area_of_both_spins_per_A2": 16.1, "mean_speed_1e5_m_s": 7.75, "states_per_eV_and_atom": 0.209}}, "mean_rho_lambda": {"range_across_methods_as_percent_of_their_mean": 5.3, "over_copper's_in_the_same_functional": {"r²SCAN": 2.78, "PBEsol": 2.76, "RPBE": 2.72, "r²SCAN with spin–orbit coupling": 2.8, "LAK": 2.73, "TASK": 2.75, "HSE06": 2.88}}, "sheets_in_r²SCAN_at_0_K_with_at_least_1_percent_of_the_area": [{"copies": 1, "form": "open", "percent_of_the_area": 78.0, "mean_speed_1e5_m_s": 7.05}, {"copies": 1, "form": "closed, around electrons", "percent_of_the_area": 3.6, "mean_speed_1e5_m_s": 5.52}, {"copies": 4, "form": "closed, around holes", "percent_of_the_area": 13.0, "mean_speed_1e5_m_s": 4.67}, {"copies": 2, "form": "closed, around holes", "percent_of_the_area": 3.5, "mean_speed_1e5_m_s": 4.28}, {"copies": 2, "form": "closed, around holes", "percent_of_the_area": 2.0, "mean_speed_1e5_m_s": 5.7}], "percent_of_the_projected_states_within_0.1_eV_of_the_Fermi_level_in_r²SCAN": {"Mg s": 10, "Mg p": 1, "Pd s": 14, "Pd p": 9, "Pd d": 46, "P s": 2, "P p": 17}, "run_times": ["r²SCAN relaxation of the crystal, with a search for lower electronic states, in the DFT code (7 atoms): 85 s on 32 vCPUs (Intel Xeon).", "PBEsol relaxation of the crystal, with a search for lower electronic states, in the DFT code (7 atoms): 44 s on 32 vCPUs (Intel Xeon).", "RPBE relaxation of the crystal, with a search for lower electronic states, in the DFT code (7 atoms): 69 s on 32 vCPUs (Intel Xeon).", "r²SCAN Fermi surface, in the DFT code (7 atoms): 18 s on 16 vCPUs (AMD EPYC).", "PBEsol Fermi surface, in the DFT code (7 atoms): 29 s on 16 vCPUs (Intel Xeon).", "RPBE Fermi surface, in the DFT code (7 atoms): 12 s on 16 vCPUs (Intel Xeon 6975P-C).", "r²SCAN with spin–orbit coupling Fermi surface, in the DFT code (7 atoms): 100 s on 16 vCPUs (Intel Xeon).", "LAK Fermi surface, in the DFT code (7 atoms): 23 s on 16 vCPUs (Intel Xeon).", "TASK Fermi surface, in the DFT code (7 atoms): 37 s on 16 vCPUs (Intel Xeon).", "HSE06 Fermi surface, in the DFT code (7 atoms): 100 s on 16 vCPUs (Intel Xeon)."]}